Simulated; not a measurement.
{"series": "Adsorption of ammonia and the primary amines, RNH2, on Ru(0001), with a quarter layer of O in hcp hollows (2×2), beyond DFT", "what_changes": "the group R", "about": "These values are gathered from the members' own records, and the series may have further members that aren't given here. A pair of members is compared in the methods that have both. The methods disagree on it if two put it in opposite orders, each by more than any stated margin, and it's otherwise too close to tell if one is within that margin. Signs are counted likewise. A percentage is null where the mean size is within the margin. Agreement between methods doesn't show that they're right.", "quantities": [{"quantity": "adsorption energy, in eV", "methods_and_checks": ["Plane-wave PAW DFT, with one adsorbate in a periodic slab's cell. A learned potential proposed the poses, r²SCAN+rVV10 relaxed the best, and the other functionals took its lowest structure, which they relaxed again on metals and left as it was elsewhere, so another form may be lower in them. Each value is for the lowest structure found in which the adsorbate stays whole, counted from the clean slab and the free adsorbate, and is negative for binding. A member that reacted in every start, or in effect in its lowest structure, is missing. Reactions weren't searched for and no barrier was calculated, so a member with no remark on a lower product may be only metastable too. Members can also differ in their cell, as each one's coverage shows, and unlike surfaces in their slab's thickness and in how fully they're ended. The methods beyond DFT are single points on r²SCAN+rVV10's structures. The RPA takes the whole slab and PBEsol's orbitals, and rSE adds renormalised single excitations. A CCSD(T)-corrected value is RPA+rSE's on the slab, or failing that r²SCAN+rVV10's, plus CCSD(T)'s difference from it on a capped cluster."], "members": [{"member": "NH3", "note": "1.0 per nm²; N bonded to the surface's Ru at 2.18 Å; in r²SCAN+rVV10 its class is unchecked against measurements; in RPA its class is unchecked against measurements", "RPA": -1.46, "r²SCAN+rVV10": -1.65, "rev-vdW-DF2": -1.51, "vdW-DF2": -1.2, "RPBE": -0.92}, {"member": "aniline", "note": "1.0 per nm²; N bonded to the surface's Ru at 2.23 Å, hydrogen-bonded; in r²SCAN+rVV10 its class is unchecked against measurements; in RPA its class is unchecked against measurements", "RPA": -1.59, "r²SCAN+rVV10": -1.77, "rev-vdW-DF2": -1.56, "vdW-DF2": -1.25}], "agreement": {"margin": 0.05, "all methods": {"on_each_member's_sign": {"agree": 2, "disagree": 0}, "on_each_pair's_order": {"agree": 0, "disagree": 0, "too_close_to_tell": 1}}, "r²SCAN+rVV10 against RPA": {"on_each_member's_sign": {"agree": 2, "disagree": 0}, "on_each_pair's_order": {"agree": 1, "disagree": 0}, "mean_difference": -0.185, "mean_absolute_difference_as_percent_of_the_mean_size": 12.1, "mean_absolute_difference_in_changes_between_members_as_percent_of_their_mean_size": 7.7}, "rev-vdW-DF2 against RPA": {"on_each_member's_sign": {"agree": 2, "disagree": 0}, "on_each_pair's_order": {"agree": 0, "disagree": 0, "too_close_to_tell": 1}, "mean_difference": -0.01, "mean_absolute_difference_as_percent_of_the_mean_size": 2.6, "mean_absolute_difference_in_changes_between_members_as_percent_of_their_mean_size": 61.5}, "vdW-DF2 against RPA": {"on_each_member's_sign": {"agree": 2, "disagree": 0}, "on_each_pair's_order": {"agree": 0, "disagree": 0, "too_close_to_tell": 1}, "mean_difference": 0.3, "mean_absolute_difference_as_percent_of_the_mean_size": 19.7, "mean_absolute_difference_in_changes_between_members_as_percent_of_their_mean_size": 61.5}}}]}